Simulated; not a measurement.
{"formula": "Sc5SnS4", "space_group": "I4/m", "property": "orbital make-up of the electronic states", "method": {"name": "r²SCAN, with Löwdin's projections of the states", "program": "our DFT code", "known_error": "In our tests on 61 crystals, our DFT code and VASP agreed within 0.05 eV on a centre and 1 point on a share nine times in ten, but another choice of orbitals often changes a share by 10 to 60% of itself, and typically moves a centre by 0.1 eV, or by 0.3 for an early metal's d and 0.7 for a metal's p."}, "notes": ["Our DFT code projects the states on free atoms' orbitals, made orthogonal by Löwdin's method, and our own script averages over energy, so counts and shares are approximate.", "A shell's centre is the mean energy of the middle 80% of its filled states, over all its element's atoms, and its marks are the means around their 10% and 90% points. Its count includes its share of the bonds, so a formally empty shell has one too.", "Energies are from the Fermi level, and states are counted down to −17 eV. A shell may have gaps between its marks, so its centre is a mean and needn't be a level. Weight in a distant band can pull a mark far out, and the centre too.", "Densities of states are of both spins, and are converged to about 5%, except beside narrow peaks and in dips. Those at the Fermi level are averaged over about 0.1 eV, so beside a steep edge they take in its tail.", "The rest of the states lies in shells that aren't named, such as most elements' outer s, or in no orbital, as between the atoms. Most metals' empty p shells aren't projected on, so their neighbours' counts and shares take in part of that weight.", "The d shell of Sc is wide enough to take in part of the neighbours' states, so its weight in the filled states and at the Fermi level can be too high.", "These states are calculated without spin–orbit coupling, which would split Sn 5p."], "values": {"filled_shells": {"Sc 3d": {"electrons_per_atom": 1.9, "centre_eV": -3.31, "lower_mark_eV": null, "upper_mark_eV": -0.3}, "Sn 5s": {"electrons_per_atom": 1.4, "centre_eV": -8.1, "lower_mark_eV": -8.6, "upper_mark_eV": -5.6}, "Sn 5p": {"electrons_per_atom": 3.4, "centre_eV": -2.3, "lower_mark_eV": -5.6, "upper_mark_eV": -1.4}, "S 3p": {"electrons_per_atom": 4.8, "centre_eV": -5.39, "lower_mark_eV": -6.6, "upper_mark_eV": -4.4}}, "states_at_the_fermi_level_per_eV_per_atom": 0.44, "mean_states_per_eV_per_atom_in_ranges_from_the_fermi_level": {"−1.5 to 0 eV": 0.22, "−0.3 to 0 eV": 0.39, "0 to 0.3 eV": 0.52, "0 to 1.5 eV": 0.94}, "shares_at_the_fermi_level_percent": {"Sc 3d": 84, "S 3p": 5, "Sn 5p": 4, "the rest": 7}, "states_at_the_fermi_level_per_eV_per_atom_of_its_element": {"Sc 3d": 0.73, "Sn 5s": 0.006, "Sn 5p": 0.18, "S 3p": 0.056}}, "structure": {"cell": {"a": 8.464, "c": 5.385}, "sites": [["Sc", "2a", 0, 0, 0], ["Sc", "8h", 0.1873, 0.3959, 0], ["Sn", "2b", 0, 0, 0.5], ["S", "8h", 0.1037, 0.6989, 0]], "relaxed_in": "r²SCAN", "starting_structure": "a guess, made by putting other elements into a known structure and scaling its cell"}, "ground_state": {"method": "r²SCAN", "program": "our DFT code", "energy_above_hull_meV_per_atom": 95, "magnetic_order": "none"}, "repeats": [{"of": "the analysis of the shells", "report": ["Where the record gives no value, any figure that this repeat has for it isn't a value either.", "Our own script projected VASP's r²SCAN states of our DFT code's structure on free atoms' orbitals, made orthogonal by Löwdin's method, so counts and shares are approximate.", "Filled states per atom, of the shells that this analysis covers, with their centre, and in brackets their mean energies around the 10% and the 90% mark: Sc 3d, 1.9 electrons at −3.33 eV (−8.80 to −0.32); Sn 5s, 1.4 electrons at −8.09 eV (−8.64 to −5.61); Sn 5p, 3.3 electrons at −2.29 eV (−5.53 to −1.37); S 3p, 4.8 electrons at −5.40 eV (−6.57 to −4.38).", "Energies are from the Fermi level, and states are counted down to −17 eV. A shell may have gaps between its marks, and a little weight in a distant band can pull either one far out. The d shell of Sc is wide enough to take in part of its neighbours' states, so its count can be too high."]}, {"of": "the analysis of the Fermi level", "report": ["Where the record gives no value, any figure that this repeat has for it isn't a value either.", "Our own script projected VASP's r²SCAN states of our DFT code's structure on free atoms' orbitals, made orthogonal by Löwdin's method, so counts and shares are approximate.", "States at the Fermi level, per eV and per atom of each element: Sc 3d 0.771, Sn 5s 0.007, Sn 5p 0.189 and S 3p 0.059. So the states there are 84% Sc 3d, 4% Sn 5p, 5% S 3p and 7% in other orbitals. The d shell of Sc is wide enough to take in part of its neighbours' states, so its share can be too high.", "All the states, of both spins, per eV and atom: 0.460 at the Fermi level. Below it they average 0.388 over 0.3 eV and 0.215 over 1.5 eV, and above it 0.518 and 0.937.", "Within 1.5 eV of the Fermi level, and averaged over about 0.1 eV, that density is highest (1.76) at the upper end of that range. It is lowest (0.11) at −1.30 eV."]}], "notes_on_the_results": {"notes": ["Part of Sc 3d lies far down, among the s bands, which pull its lower mark down to −8.7 eV, so that isn't given as a value.", "Within 1.5 eV of the Fermi level the density of states, per eV and atom and averaged over about 0.1 eV, is highest (1.75) at the upper end of that range. Within 1.5 eV of the Fermi level it is lowest (0.11) at −1.30 eV."]}, "run_times": {"this_property": ["Our DFT code, r²SCAN single point with density of states (10 atoms, 8×8×8 k-mesh, 15×15×15 k-mesh for the density of states): 38 s on 16 vCPUs (AMD EPYC)."]}}